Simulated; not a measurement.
{"formula": "Rb2Zn3Se4", "space_group": "Ibam", "property": "band gap", "method": {"name": "HSE06, without phonons or spin–orbit coupling, but for the values that name the coupling", "program": "dft", "known_error": "In our tests on 150 semiconductors to which it gave 1 to 4 eV, HSE06 missed the measured gap by 0.3 eV on average, and was up to about 1 eV too narrow in ionic ones."}, "notes": ["The change that spin–orbit coupling makes to the gap is from HSE06 made self-consistent with it.", "In our tests on 16 gaps under 4 eV, HSE06 with the coupling was 0.2 eV narrower than measured on average, and it can be 1 eV narrower in an ionic crystal."], "structure": {"cell": {"a": 5.91, "b": 11.535, "c": 13.903}, "sites": [["Rb", "8j", 0.2321, 0.3782, 0], ["Zn", "4a", 0, 0, 0.25], ["Zn", "8g", 0, 0.2717, 0.25], ["Se", "16k", 0.2257, 0.1308, 0.1473]], "relaxed_in": "r²SCAN+rVV10", "starting_structure": "a guess, made by putting other elements into another crystal's structure, and relaxing or resizing it with learned potentials"}, "values": {"band_gap_eV": 3.2, "gap_type": "direct", "valence_top_at": "Γ", "conduction_bottom_at": "Γ", "least_direct_gap_eV": 3.2, "band_gap_with_spin_orbit_eV": 3.06, "least_direct_gap_with_spin_orbit_eV": 3.06}, "ground_state": {"method": "r²SCAN+rVV10", "program": "dft", "energy_above_hull_meV_per_atom": 0, "band_gap_eV": 2.71, "magnetic_order": "none"}, "run_times": {"this_property": ["HSE06 single point with band energies, 2 runs (18 atoms): 23 s (24 k-points, bands at 2 k-points) and 39 s (16 k-points, bands at 4 k-points) on 16 vCPUs.", "r²SCAN+SOC single point with band energies (18 atoms, 24 k-points, with a search for the band edges over many further k-points): 30 s on 16 vCPUs (Intel Xeon).", "HSE06+SOC single point (18 atoms, 16 k-points): 1.7 min on 32 vCPUs (Intel Xeon).", "r²SCAN single point, 2 runs (18 atoms): 15 s (24 k-points) and 49 s (80 k-points) on 4 vCPUs (Intel Xeon).", "r²SCAN single point with band energies (18 atoms, 24 k-points, bands at 58 k-points): 35 s on 16 vCPUs (Intel Xeon).", "r²SCAN single point with band energies (18 atoms, 24 k-points, bands at 11 k-points): 36 s on 4 vCPUs (Intel Xeon).", "Together these used 95 vCPU-minutes."]}}